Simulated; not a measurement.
{"reaction": "MoOF4 + BCl3 → MoOClF3 + BCl2F", "what": "Exchange of ligands in the gas: F on Mo changes places with Cl on the B of BCl3.", "about": "One reaction of two uncharged molecules in the gas. The first is a precursor for atomic layer or chemical vapour deposition, a fragment of one or the product of its earlier exchanges, and the other a co-reactant, etchant, by-product or radical that it may meet. Such reactions run where doses overlap, and are only analogues of those on a surface. The reaction was listed by rule, so the same pair may react faster in another way, and its molecules may never have been made. Each is taken as a monomer, though some, such as BH3 and many of Al's, dimerise. Formulas show which atoms are joined, and no multiple bonds.", "method": {"program": "PySCF 2.15.1, in Gaussian basis sets with density fitting. Elements beyond Kr have scalar-relativistic core potentials, and lighter ones no relativity.", "search": "The learned potential OrbMol-v2 searched each molecule's shapes, conformers and spins. It sought the path from random guesses with the bonds half made, and by drawing the free molecules together, and followed each saddle down on both sides. Isomers of one complex are taken to interconvert freely.", "structures": "The lowest few forms of each molecule and the lowest path's saddles were relaxed in ωB97X-D3(BJ), in def2-TZVP with def2-SVP on C and H. So were that path's intermediates, and the reactants' complex and the deepest one where the potential binds them by over 34 kJ/mol, in one whole spin. That functional also gave the harmonic vibrations (by finite differences), the dipoles, the Mayer bond orders and the Hirshfeld charges, whose free atoms are spherical, spin-restricted Hartree–Fock ones.", "energies": "Single points on those structures in def2-TZVPD, with no counterpoise correction. ωB97M-V is the main method, and each molecule has the spin that is lowest in it. Open shells are unrestricted, and so is a singlet saddle, pair's complex or molecule with a partly filled d shell, where ωB97X-D3(BJ) finds that lower. Those states were tested for stability only in that functional, from which the others start. The d⁰ molecules of Cr, Ru and Os were tested too, unless a doubt says otherwise, but are taken as open shells only where all four functionals prefer that by 8 kJ/mol or more, since exact exchange favours it. Other singlet molecules are restricted and untested. r²SCAN has no exact exchange, and usually puts barriers too low. Spin–orbit coupling is left out, but for the levels of free O, OH and halogen atoms, which are from separate first-order PBE0 runs in our DFT code.", "CCSD(T)": "On restricted Hartree–Fock orbitals with a frozen core, in def2-TZVPP, plus MP2's change on going to def2-QZVPP. It isn't extrapolated to a complete basis. Transition metals' outer s and p shells, and the d shells of Ga to Br and In to I, are correlated in these valence bases with no counterpoise correction, which overbinds their saddles and complexes (by up to 26 kJ/mol, or 39%, in a few tests in MP2).", "thermal_terms": "Ideal gases at 1 bar, of rigid rotors with unscaled harmonic vibrations, each in one conformer. The entropy of modes under about 100 cm⁻¹ is damped by Grimme's formula. All the methods share these terms.", "rates": "Transition-state theory from the free reactants over each saddle, with Eckart's tunnelling. That is in series with their meeting, as hard spheres 5 Å across, and with the products' parting, by detailed balance with such a meeting (or for a single product, with its falling apart at kT/h). They're forward rates, in the limit of high pressure, with any complex in a steady state. An error of 10 kJ/mol changes one eightfold at 300 °C. The shared entropies' error can be tenfold too, and isn't in the spread."}, "known_errors": ["Against measurements on small molecules, ωB97M-V missed three of our five marks. Its reaction enthalpies are off by 7 kJ/mol on average (8%) in 27 cases with no transition metal, which passed, and by 20 (24%) in 14 with one, which missed. Its 16 rates of abstraction are off threefold on average, which passed. Its 12 other rates are off twentyfold, and their changes between like cases by 106%, which missed. The worst are its only two of transition metals: Ti(NMe2)4 with NH3 is ten million times too slow, for no known reason, and Fe(CO)4 with H2, which changes spin, 20,000 times too fast. Its 20 activation energies are off by 7 kJ/mol (42%), which missed. In that order CCSD(T), which lacks that Ti case, is off by 6%, 16%, elevenfold, eightfold and 21%. Four more cases have no calculated rate. Nearly all the rates are of silanes and germanes, and none is of Mo, W, Ru, Rh or Ir, nor of an exchange between centres, a silylation, an addition to an oxo or a transfer of O.", "In 47 random cases with a rate, most of them small, a separate search from other random starts gave one over ten times higher in 1 (2%), by 300,000 times, and over ten times lower in 2.", "DFT refines only the potential's lowest saddle for a stage, unless that fails. "], "molecules": {"MoOF4": {"spin": "singlet", "reacting_bonds": ["Mo–F 1.84 Å, order 0.90"], "charges_e": ["Mo +1.13"], "dipole_D": 0.24, "symmetry_number": 4}, "BCl3": {"spin": "singlet", "reacting_bonds": ["B–Cl 1.74 Å, order 1.33"], "charges_e": ["B +0.16"], "dipole_D": 0.0, "symmetry_number": 6}, "MoOClF3": {"spin": "singlet", "reacting_bonds": ["Mo–Cl 2.26 Å, order 1.08"], "charges_e": ["Mo +1.05"], "dipole_D": 0.51, "symmetry_number": 1}, "BCl2F": {"spin": "singlet", "reacting_bonds": ["B–F 1.32 Å, order 1.27"], "charges_e": ["B +0.25"], "dipole_D": 0.28, "symmetry_number": 2}}, "reaction_enthalpy_at_298_K_kJ_mol": {"ωB97M-V": -39.5, "PW6B95-D3(BJ)": -46.2, "PBE0-D3(BJ)": -41.9, "r²SCAN-D4": -40.7, "CCSD(T)": -44.9, "range": "6.7 kJ/mol, 16% of their mean size", "signs": "agree"}, "of_which_zero_point_kJ_mol": 1.4, "reaction_entropy_at_298_K_J_mol_K": 20.3, "ωB97M-V_reaction_free_energy_at_1_bar_kJ_mol": {"100 °C": -47.0, "200 °C": -48.9, "300 °C": -50.8, "400 °C": -52.6}, "paths": [{"whole_spin": "singlet", "tries": 192, "path": "The lowest found. A lower one may exist.", "stages": [{"saddle_between": "the reactants' complex and an intermediate with both the old and the new bonds, by descents in DFT", "imaginary_mode_cm-1": "172i", "enthalpy_over_the_free_reactants_at_298_K_kJ_mol": {"ωB97M-V": 0.2, "PW6B95-D3(BJ)": 6.2, "PBE0-D3(BJ)": 8.3, "r²SCAN-D4": 4.7, "CCSD(T)": -1.5, "range": "9.8 kJ/mol, of values near zero", "signs": "too near zero to tell"}, "of_which_zero_point_kJ_mol": 1.3, "entropy_at_298_K_J_mol_K": -166.6, "parting": ["Mo–F 1.96 Å, order 0.54", "B–Cl 1.85 Å, order 0.96"], "forming": ["Mo–Cl 2.77 Å, order 0.41", "B–F 1.81 Å, order 0.39"], "charge_on_the_first_reactants_atoms_e": 0.1, "structure_Å": "Mo 0.00 0.00 0.00; F -0.56 1.31 1.13; F 0.43 -0.80 -1.74; F 1.64 0.78 -0.16; F -1.73 -0.41 -0.44; O 0.36 -1.25 0.99; Cl -0.45 1.76 -2.09; B 0.15 0.34 -3.12; Cl -1.10 -0.49 -4.03; Cl 1.76 0.53 -3.78"}, {"saddle_between": "an intermediate with both the old and the new bonds and the products' complex, by descents in DFT", "imaginary_mode_cm-1": "153i", "enthalpy_over_the_free_reactants_at_298_K_kJ_mol": {"ωB97M-V": 9.5, "PW6B95-D3(BJ)": 8.0, "PBE0-D3(BJ)": 13.2, "r²SCAN-D4": 8.9, "CCSD(T)": 5.1, "range": "8.1 kJ/mol, 91% of their mean size", "signs": "agree"}, "of_which_zero_point_kJ_mol": 2.3, "entropy_at_298_K_J_mol_K": -160.8, "parting": ["Mo–F 2.33 Å, order 0.20", "B–Cl 2.42 Å, order 0.32"], "forming": ["Mo–Cl 2.43 Å, order 0.81", "B–F 1.39 Å, order 0.90"], "charge_on_the_first_reactants_atoms_e": 0.12, "structure_Å": "Mo 0.00 0.00 0.00; F -0.75 1.23 1.13; F 0.34 -0.96 -1.52; F 1.71 0.47 0.32; F -2.22 -0.50 -0.51; O -0.28 -1.30 0.96; Cl -3.01 -0.39 -3.05; B -2.86 0.30 -1.46; Cl -3.98 1.48 -0.83; Cl -0.81 1.59 -1.65"}], "lowest_complexes_found": [{"what": "an intermediate with both the old and the new bonds", "enthalpy_over_the_free_reactants_at_298_K_kJ_mol": {"ωB97M-V": -1.0, "PW6B95-D3(BJ)": 3.6, "PBE0-D3(BJ)": 5.7, "r²SCAN-D4": 3.9, "range": "6.7 kJ/mol, of values near zero", "signs": "too near zero to tell"}, "entropy_at_298_K_J_mol_K": -162.5, "parting": ["Mo–F 2.08 Å, order 0.38", "B–Cl 1.93 Å, order 0.82"], "forming": ["Mo–Cl 2.63 Å, order 0.54", "B–F 1.54 Å, order 0.65"], "charge_on_the_first_reactants_atoms_e": 0.19}]}], "rates": {"°C": [100, 200, 300, 400], "log10_rate_constant_cm3_per_molecule_and_s": {"ωB97M-V": [-16.3, -15.9, -15.6, -15.5], "PW6B95-D3(BJ)": [-16.3, -16.0, -15.7, -15.5], "PBE0-D3(BJ)": [-16.9, -16.4, -16.1, -15.8], "r²SCAN-D4": [-16.3, -16.0, -15.7, -15.5], "CCSD(T)": [-15.7, -15.5, -15.3, -15.2], "range": [1.2, 0.9, 0.8, 0.6]}, "ωB97M-V_log10_chance_per_collision": [-6.7, -6.4, -6.2, -6.0], "ωB97M-V_limited_at_300_°C_by": "a saddle", "ωB97M-V_tunnelling_factor_at_the_highest_saddle": [1.0, 1.0, 1.0, 1.0]}, "run_times": ["search over shapes, conformers and spins, with the learned potential OrbMol-v2, 4 runs (4 to 6 atoms): 11 to 22 s each on 4 vCPUs (AMD EPYC, Intel Xeon).", "ωB97X-D3(BJ) relaxations and vibrations, and single points in four functionals, in PySCF, 2 runs (6 atoms): 175 to 208 s each on 8 vCPUs (AMD EPYC).", "ωB97X-D3(BJ) relaxations and vibrations, and single points in four functionals, in PySCF, 2 runs (4 atoms): 60 to 66 s each on 4 vCPUs (AMD EPYC).", "search for a reaction's path, with the learned potential OrbMol-v2, 2 runs (10 atoms): 264 to 346 s each on 16 vCPUs (AMD EPYC).", "ωB97X-D3(BJ) saddle search and vibrations, and single points in four functionals, in PySCF, 2 runs (10 atoms): 3,119 to 3,222 s each on 16 vCPUs (AMD EPYC, Intel Xeon).", "ωB97X-D3(BJ) relaxation of a complex, its vibrations, and single points in four functionals, in PySCF (10 atoms): 1,007 s on 16 vCPUs (AMD EPYC).", "CCSD(T) in a triple-zeta basis, and MP2 in that and a quadruple-zeta one, in PySCF, 2 runs (10 atoms): 3,120 to 3,498 s each on 32 vCPUs (AMD EPYC, Intel Xeon).", "CCSD(T) in a triple-zeta basis, and MP2 in that and a quadruple-zeta one, in PySCF, 2 runs (6 atoms): 485 to 752 s each on 8 vCPUs (AMD EPYC).", "CCSD(T) in a triple-zeta basis, and MP2 in that and a quadruple-zeta one, in PySCF, 2 runs (4 atoms): 59 to 63 s each on 4 vCPUs (AMD EPYC)."]}